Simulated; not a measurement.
{"formula": "Ir3S4", "space_group": "C2/m", "property": "Bader charges", "method": {"name": "r²SCAN, with Bader's analysis of the density", "program": "our DFT code", "known_error": "In our tests on over 100 crystals, our DFT code's and VASP's mean charges of an element differed by 0.01 e in the median, and by about 0.3 e at most, in perchlorates, where our DFT code's match a calculation with all the electrons."}, "notes": ["Sites are numbered by element in the order of the structure's list, and are given only where an element's atoms differ by 0.05 e or more.", "A Bader charge is not an oxidation state: in a salt it's usually smaller, and in an alloy it also counts how the atoms share the space.", "Our own script averages the atoms' charges, and gives any maximum of the density on a bond between two like atoms of a non-metal or metalloid to those atoms.", "Electrons between the atoms, as in an electride, count as an atom's unless the density has a maximum there.", "The values leave out spin–orbit coupling."], "structure": {"cell": {"a": 10.46, "b": 10.823, "c": 6.285, "beta": 108.14}, "sites": [["Ir", "2a", 0, 0, 0], ["Ir", "4h", 0, 0.1616, 0.5], ["Ir", "4i", 0.3492, 0, 0.5558], ["Ir", "8j", 0.1362, 0.3535, 0.0478], ["S", "4i", 0.117, 0, 0.389], ["S", "4i", 0.4142, 0, 0.2315], ["S", "8j", 0.1259, 0.1583, 0.8856], ["S", "8j", 0.1472, 0.2916, 0.3961]], "relaxed_in": "r²SCAN", "starting_structure": "a guess, made by putting other elements into another crystal's structure, and relaxing or resizing it with learned potentials"}, "values": {"mean_charges_e": {"Ir": 0.44, "S": -0.33}, "charges_of_unlike_sites_e": {"Ir1": 0.58, "Ir2": 0.59, "Ir3": 0.42, "Ir4": 0.33, "S1": -0.38, "S2": -0.37, "S3": -0.37, "S4": -0.24}, "mean_basin_volumes_Å3": {"Ir": 16.2, "S": 16.0}}, "ground_state": {"method": "r²SCAN", "program": "our DFT code", "energy_above_hull_meV_per_atom": 9, "magnetic_order": "none"}, "run_times": {"this_property": ["Our DFT code, r²SCAN single point with Bader charges (21 atoms, 288 k-points): 31 s on 16 vCPUs (AMD EPYC)."]}}